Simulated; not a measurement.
{"series": "Rh in place of Nb at the dislocations of Nb", "what_changes": "the dislocation", "about": "These values are gathered from the members' own records, and the series may have further members that aren't given here. A pair of members is compared in the methods that have both. The methods disagree on it if two put it in opposite orders, each by more than any stated margin, and it's otherwise too close to tell if one is within that margin. Signs are counted likewise. A percentage is null where the mean size is within the margin. Agreement between methods doesn't show that they're right.", "quantities": [{"quantity": "the binding energy at the best place found, in eV (positive for attraction)", "methods_and_checks": ["Plane-wave PAW DFT, on periodic arrays of dislocations 1 to 4 nm apart. PBEsol relaxed the structures, or RPBE those of Fe, Co and Ni, and the other methods are single points. This kind of calculation narrowly missed its check against measurements. r²SCAN gave 9 of 13 bindings within a factor of 1.5 (median error 18%), while H in Al, N in Fe, O in Ta and Ag in Al were 36 to 70% too weak. Differences between like cases had 13 of 16 signs right, but a median error of 53%, where 50% was allowed. That covers only the hosts Al, Fe, Ni, Cu, Ag, Ta and W."], "members": [{"member": "1/2⟨111⟩ edge dislocation", "PBEsol": 0.19, "r²SCAN": 0.18, "RPBE": 0.18}, {"member": "1/2⟨111⟩ screw dislocation", "note": "Its record lists doubts.", "PBEsol": -0.08, "r²SCAN": -0.06, "RPBE": -0.05}, {"member": "1/2⟨111⟩ 71° mixed dislocation", "PBEsol": 0.18, "r²SCAN": 0.2, "RPBE": 0.2}], "agreement": {"margin": 0.03, "all methods": {"on_each_member's_sign": {"agree": 3, "disagree": 0}, "on_each_pair's_order": {"agree": 2, "disagree": 0, "too_close_to_tell": 1}}, "r²SCAN against PBEsol": {"on_each_member's_sign": {"agree": 3, "disagree": 0}, "on_each_pair's_order": {"agree": 2, "disagree": 0, "too_close_to_tell": 1}, "mean_difference": 0.01, "mean_absolute_difference_as_percent_of_the_mean_size": 11.1, "mean_absolute_difference_in_changes_between_members_as_percent_of_their_mean_size": 11.1}, "RPBE against PBEsol": {"on_each_member's_sign": {"agree": 3, "disagree": 0}, "on_each_pair's_order": {"agree": 2, "disagree": 0, "too_close_to_tell": 1}, "mean_difference": 0.0133, "mean_absolute_difference_as_percent_of_the_mean_size": 13.3, "mean_absolute_difference_in_changes_between_members_as_percent_of_their_mean_size": 14.8}}}]}